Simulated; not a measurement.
{"material": "Pnma Ni₂Si(100) on Fm-3m CaF₂(111)", "family": "metals on semiconductors and insulators", "design": {"substrate": "CaF2", "film": "Ni2Si", "fit": 1}, "method": "One abrupt interface between two stoichiometric slabs in vacuum, at 0 K, with the film strained to the substrate. Indices are on the axes of each space group's standard setting. Each crystal was relaxed beforehand in r²SCAN+rVV10 in VASP. The learned potential PET-MAD ranked its faces and endings, and with D3 chose the arrangement, and but for magnetic metals and some other magnets set the film's thinning and inner displacements and each slab's far face, which DFT holds as they are. r²SCAN+rVV10 in our DFT code (PAW, 480 eV, dipole correction) relaxed up to 6 Å on each side of the interface, and the same atoms of each slab alone, for up to three pairs of endings. The values are those of the pair with the highest work of separation less the cost of its two cuts, which is the potential's less what the bare slabs gain in DFT. Band edges are those of the unstrained bulk crystals in HSE06, plus any spin–orbit shift from r²SCAN in VASP, lined up by the atoms' potentials in each slab's middle, and followed to the interface along any field there.", "check_against_measurements": {"summary": "The barriers were compared with published measurements on 249 pairs, whatever face was measured and with a pair's two barriers related by its measured gap, and were 0.45 eV off for electrons and 0.53 for holes (root mean square), with the largest misses on wide gaps. Their differences between two substrates under one metal beat predicting none, though for electrons only narrowly without the gaps of over 5 eV, but those between two metals on one substrate didn't: they were 0.44 eV off against 0.38, though 70% of those measured at 0.2 eV or more had the right sign. The works were compared with those of 62 pairs, mostly from liquid drops on ceramics or glass and then raised by 28% (the median by which the solid metals' calculated surface energies exceed their liquids' measured surface tensions), and were 0.76 J/m² too high on average, most of all on nitrides, SiC and diamond, and their differences were worse than predicting none (1.04 against 0.54 J/m²). The dipole is unchecked. Where two metals' barriers were calculated to differ by 0.65 eV or more, the measured difference was typically a third of that, so a ranking of metals is the calculation's, and may not hold in real contacts. The 25 electron barriers that were calculated at 0.6 eV or less, with 1.5 eV or more for holes, were 0.5 eV too low on average. About a fifth of the library was added after this comparison: most of its magnets, ordered alloys and semimetals, every crystal of over 24 atoms, and those with Pr, Nd or a noble gas. Eleven electron barriers with those metals, seven of them Cr's, were then 0.77 eV off, or 0.43 without Cr on BN, which was 2.2 eV too low. Three more were stopped unfinished.", "properties": {"electron barrier": {"bar": "missed, with an error in a change of substrate of 0.63 eV, against a bar of 0.40 and 1.31 for predicting no change", "least_change_taken_as_resolved": "0.65 eV"}, "hole barrier": {"bar": "missed, with an error in a change of substrate of 0.80 eV, against a bar of 0.40 and 1.71 for predicting no change", "least_change_taken_as_resolved": "0.8 eV"}}, "failed": {"a barrier's change between two metals on one substrate": "an error of 0.44 eV, against a bar of 0.40 and 0.38 for predicting no change", "work of separation": "an error in a change of 1.04 J/m², against a bar of 0.45 and 0.54 for predicting no change"}}, "known_limit": "Against measurements of liquid metals on crystals with a gap, this method's works of separation did worse than predicting no change. They are those of ideal, clean faces, and can be many times the measured ones, above all on diamond, SiC and nitrides. Our DFT code often warns that a k-mesh, which is shifted off Γ, lacks the crystal's symmetry. For 107 bulk crystals with that warning, the HSE06 gaps were within 0.1 eV of VASP's. Its effect on the slabs is untested.", "warnings": ["Nothing tests how far the two crystals would react in time, or whether this interface could be grown. Other faces, endings or oxygen contents can give very different values."], "substrate": {"formula": "CaF2", "space_group": "Fm-3m", "lattice_lengths_A": [5.427, 5.427, 5.427], "face": "(111)", "cells_in_the_ending": 1, "outer_planes_before_relaxing": "F, Ca at 0.8 Å, F at 1.6 Å", "on_the_relaxed_bare_face": "each element's outermost atom lies at a depth of 0.0 Å for F and 0.8 Å for Ca", "hse06_gap_eV": 9.49, "r2scan_rvv10_gap_without_spin_orbit_coupling_eV": 7.94, "spin_orbit_coupling_included": false, "bare_ionisation_energy_eV": 9.65, "bare_electron_affinity_eV": 0.16}, "film": {"formula": "Ni2Si", "space_group": "Pnma", "lattice_lengths_A": [4.913, 3.698, 6.996], "face": "(100)", "cells_in_the_ending": 1, "outer_planes_before_relaxing": "Ni, Ni at 0.4 Å, NiSi at 1.1 Å, NiSi at 1.7 Å", "on_the_relaxed_bare_face": "each element's outermost atom lies at a depth of 0.0 Å for Ni and 0.6 Å for Si", "note": "The lattice lengths are the unstrained crystal's, and the bare levels the strained film's.", "bare_work_function_eV": 4.65}, "fit": "1 cell of Ni₂Si(100) on 2 of CaF₂(111), with [010] along [10-1], in 25.5 Å² and 66 atoms; the film is strained by +3.8% and −5.0% in the plane and +0.7% along its normal", "values": {"electron_barrier_eV": 3.09, "hole_barrier_eV": 6.4, "work_of_separation_J_per_m2": 1.06, "shortest_distance_across_A": 1.99, "interface_dipole_eV": 1.4}, "standard_errors": {}, "definitions": {"electron_barrier_eV": "The substrate's conduction edge less the Fermi level.", "hole_barrier_eV": "The Fermi level less the substrate's valence edge.", "work_of_separation_J_per_m2": "The energy to part the interface into two relaxed slabs, with the film still strained.", "shortest_distance_across_A": "The shortest distance between an atom of the substrate and one of the film.", "interface_dipole_eV": "How far joining raises the film's levels against the substrate's, from where a common vacuum level puts them."}, "search": ["the learned potential PET-MAD, with D3's dispersion, relaxed 48 placings of 3 pairs of endings, and has a work of separation of 1.38 J/m² for this one", "CaF₂ ends, before relaxing and in one cell of its face, in F, Ca at 0.8 Å, F at 1.6 Å", "Ni₂Si ends, before relaxing and in one cell of its face, in Ni, Ni at 0.4 Å, NiSi at 1.1 Å, NiSi at 1.7 Å"], "other_endings": ["in the same DFT with Ni₂Si ending in Ni, NiSi at 0.7 Å, NiSi at 1.3 Å, Ni at 2.0 Å, which ranks 0.31 J/m² behind: electron barrier 3.75 eV, hole barrier 5.74 eV, dipole +0.85 eV and work of separation 0.80 J/m², with a bare work function of 4.77 eV for Ni₂Si and Ni–F nearest across (its joined cell's furthest atom, of Si, moved 0.36 Å)", "in the same DFT with Ni₂Si ending in NiSi, NiSi at 0.7 Å, Ni at 1.4 Å, Ni at 1.8 Å, which ranks 0.42 J/m² behind: electron barrier 3.12 eV, hole barrier 6.37 eV, dipole +1.26 eV and work of separation 0.68 J/m², with a bare work function of 4.55 eV for Ni₂Si and Ni–F nearest across (its joined cell's furthest atom, of Ni, moved 0.37 Å)"], "bonding": "shortest distance across 1.99 Å (Ni–F, the film's atom first); contacts within 1.17 times their covalent radii and 0.7 Å of both atoms' shortest: Ni–F 7.8 per nm² at 1.99–2.02 Å", "structure": {"cell_A": [[3.837, 0.0, 0.0], [0.0, 6.647, 0.0], [0.0, 0.0, 44.8]], "symbols": "F Ca F F Ca F F Ca F F Ca F F Ca F F Ca F F Ca F F Ca F F Ca F F Ca F F Ca F F Ca F Ni Si Si Ni Ni Ni Ni Si Si Ni Ni Ni Ni Si Si Ni Ni Ni Ni Si Si Ni Ni Ni Ni Si Si Ni Ni Ni", "substrate_atoms": 36, "positions_from_the_learned_potential_A": [[0.0, 0.0, 7.29], [1.92, 1.11, 8.09], [0.0, 2.22, 8.88], [1.92, 1.11, 10.43], [3.83, 2.21, 11.21], [0.0, 6.64, 12.0], [0.0, 2.22, 13.57], [0.0, 0.0, 14.35], [1.92, 1.11, 15.14], [0.0, 0.0, 16.7], [1.92, 1.11, 17.49], [0.0, 2.22, 18.27], [1.92, 1.11, 19.88], [3.83, 2.22, 20.59], [3.83, 0.0, 21.45], [3.83, 2.23, 23.0], [3.83, 6.65, 23.73], [1.91, 1.12, 24.46], [1.92, 3.33, 7.29], [0.0, 4.43, 8.09], [1.92, 5.54, 8.88], [0.0, 4.43, 10.43], [1.92, 5.54, 11.21], [1.92, 3.32, 12.0], [1.92, 5.54, 13.57], [1.92, 3.32, 14.35], [0.0, 4.43, 15.14], [1.92, 3.32, 16.7], [0.0, 4.43, 17.49], [1.92, 5.54, 18.27], [3.83, 4.43, 19.88], [1.91, 5.54, 20.59], [1.91, 3.33, 21.44], [1.91, 5.54, 23.02], [1.91, 3.33, 23.72], [3.83, 4.42, 24.55], [1.9, 3.25, 37.51], [1.9, 5.48, 37.42], [3.82, 2.14, 37.14], [3.82, 6.56, 37.01], [3.82, 4.29, 36.29], [1.9, 1.18, 36.11], [1.9, 5.56, 35.11], [1.9, 3.33, 35.18], [3.82, 0.03, 34.7], [3.82, 2.26, 34.66], [3.81, 4.55, 33.79], [1.9, 0.88, 33.58], [1.9, 3.19, 32.82], [1.9, 5.41, 32.66], [3.82, 2.08, 32.31], [3.82, 6.51, 32.16], [3.82, 4.18, 31.35], [1.9, 1.31, 31.15], [1.9, 5.62, 30.38], [1.9, 3.4, 30.17], [3.82, 0.09, 29.87], [3.82, 2.31, 29.61], [3.82, 4.64, 28.91], [1.9, 0.94, 28.75], [1.9, 3.3, 27.86], [1.9, 5.51, 27.33], [3.82, 2.22, 27.22], [3.82, 0.01, 27.51], [3.82, 4.38, 26.54], [1.9, 1.16, 26.42]], "relaxed_positions_A": [[0.0, 0.0, 7.29], [1.92, 1.11, 8.09], [0.0, 2.22, 8.88], [1.92, 1.11, 10.43], [3.83, 2.21, 11.21], [0.0, 6.64, 12.0], [0.0, 2.22, 13.57], [0.0, 0.0, 14.35], [1.92, 1.11, 15.14], [0.0, 0.0, 16.7], [1.92, 1.11, 17.49], [0.0, 2.22, 18.27], [1.92, 1.11, 19.84], [3.84, 2.22, 20.62], [3.83, 0.0, 21.42], [3.83, 2.23, 22.96], [3.83, 6.64, 23.77], [1.91, 1.12, 24.35], [1.92, 3.33, 7.29], [0.0, 4.43, 8.09], [1.92, 5.54, 8.88], [0.0, 4.43, 10.43], [1.92, 5.54, 11.21], [1.92, 3.32, 12.0], [1.92, 5.54, 13.57], [1.92, 3.32, 14.35], [0.0, 4.43, 15.14], [1.92, 3.32, 16.7], [0.0, 4.43, 17.49], [1.92, 5.54, 18.27], [3.84, 4.43, 19.84], [1.92, 5.54, 20.62], [1.92, 3.33, 21.41], [1.91, 5.53, 22.97], [1.91, 3.33, 23.75], [3.83, 4.43, 24.45], [1.91, 3.23, 37.51], [1.91, 5.46, 37.41], [3.83, 2.12, 37.13], [3.83, 6.54, 37.0], [3.82, 4.27, 36.29], [1.91, 1.16, 36.11], [1.9, 5.54, 35.1], [1.91, 3.31, 35.18], [3.82, 0.01, 34.69], [3.83, 2.23, 34.66], [3.82, 4.52, 33.78], [1.9, 0.86, 33.57], [1.91, 3.16, 32.81], [1.9, 5.38, 32.66], [3.83, 2.06, 32.3], [3.82, 6.49, 32.15], [3.82, 4.11, 31.3], [1.91, 1.37, 31.08], [1.91, 5.62, 30.41], [1.91, 3.43, 30.01], [3.83, 0.08, 29.84], [3.83, 2.29, 29.49], [3.83, 4.66, 28.86], [1.91, 0.88, 28.68], [1.91, 3.26, 27.74], [1.91, 5.5, 27.25], [3.83, 2.21, 27.09], [3.83, 0.01, 27.45], [3.83, 4.38, 26.46], [1.91, 1.13, 26.34]], "largest_force_eV_per_A": 0.055}, "run_times": ["structure search with the learned potential PET-MAD and D3 (66 atoms): 208 s on 16 vCPUs (AMD EPYC).", "r²SCAN+rVV10 potentials and edges of a bulk crystal in our DFT code (3 atoms): 9 s on 16 vCPUs (Intel Xeon).", "HSE06 band edges of a bulk crystal in our DFT code (3 atoms): 5 s on 16 vCPUs (Intel Xeon).", "r²SCAN+rVV10 relaxation of a slab in our DFT code, 7 runs (30 to 66 atoms): 47 to 238 s each on 16 vCPUs (AMD EPYC).", "r²SCAN+rVV10 single point of a slab in our DFT code, 7 runs (30 to 66 atoms): 40 to 166 s each on 16 vCPUs (AMD EPYC)."]}